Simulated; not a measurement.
{"title": "Ordered monolayers of R–SiMe₂(NMe₂) (R = octyl) on hydroxylated monoclinic HfO₂(001), with 7.6 bridging OH per nm²", "method": "Plane-wave PAW DFT in VASP 6.6.1, at 0 K with no vibrations. rev-vdW-DF2 relaxed the structures, and r²SCAN+rVV10, optB88-vdW and BEEF-vdW are single points on those. The three vdW-DFs use VASP's recommended PAW datasets at 500 eV, and r²SCAN+rVV10 harder ones at 600 eV. The single points have real-space projectors, a dipole correction and on a metal a finer mesh of k-points than the relaxations. Smearing is Gaussian, of 0.15 eV on a metal and otherwise 0.03, and energies are extrapolated to none. At each density, rigid molecules with extended chains were packed from random starts, the learned potential PET-MAD-S with D3 relaxed and varied the best of those, and DFT relaxed the lowest few. The free molecule is the lowest of up to four conformers, with its chain extended.", "known_errors": "This kind of calculation missed our marks against measured monolayers, each of which was compared at its measured density, or else at the one with the lowest energy per molecule. For 33 layers the change of work function was off by 0.5 to 0.6 eV (69 to 87%, by the functional), mostly too negative, which is about as poor as guessing one value. Only 8 of those were measured from a clean face, and there rev-vdW-DF2 was off by 0.4 eV (56%). The tilts of 22 were off by 23° (109%), mostly too large. The thicknesses of 13 were off by 18%, and the densities of 18 by 19%, both mostly too small. The energies are unchecked. A second, harder search of 55 random layers found a packing over 0.1 eV lower for 3 of them, by up to 0.3 eV (16%). It moved their changes of work function, which depend strongly on the packing, by about 0.14 eV (12%) on average, and by up to 1.6 eV. Finer k-points moved 16 layers' energies by at most 0.02 eV (0.3% on average). The layer is a perfect crystal with at most three molecules in its cell, on a flat face. So small a cell can space the heads unevenly, which overstates a layer's crowding. A real layer has disordered chains, domains and pinholes, and may rebuild the face, as thiolates do on Cu, Ag and Au by binding adatoms. The search started from the stated form of the head, with acidic protons free to move, so another form may be lower. No barrier to forming the layer, or to its falling apart, was calculated. The energies leave out the entropy that a gas loses on binding, and any solvent, so they don't by themselves say which density forms. ", "face": {"name": "hydroxylated monoclinic HfO₂(001), with 7.6 bridging OH per nm²", "made": "The slab was cut from the bulk crystal, with 4 trilayers, of which the lowest is held. Water was split on it, at places that were sought with the learned potential PET-MAD and ranked in r²SCAN+rVV10. Its back has the same ending, which is held too. It keeps the lattice constants of r²SCAN+rVV10, and was relaxed again in each layer's own cell."}, "molecule": {"formula": "C₁₂H₂₉NSi", "smiles": "CN(C)[Si](C)(C)CCCCCCCC", "R": "octyl"}, "equation": "O–H* + R–SiMe₂(NMe₂) → O–SiMe₂R* + HNMe₂", "notation": "* marks what is on the face, and a negative energy is downhill from the clean face and the gas. A tilt is from the face's normal, and the thickness runs from the clean face's highest atom to each molecule's highest, both other than H, and is averaged over the cell's molecules. The change of work function is that of the vacuum level over the face, against that under the slab. It leaves out band bending.", "layers": [{"molecules_per_nm²": 2.53, "area_per_molecule_Å²": 39.6, "molecules_in_the_cell": 2, "k_points": "2×3", "energy_of_the_equation_per_molecule_eV": {"rev-vdW-DF2": -1.26, "r²SCAN+rVV10": -1.35, "optB88-vdW": -1.64, "BEEF-vdW": -1.04}, "energy_per_area_in_rev-vdW-DF2_eV_per_nm²": -3.2, "change_of_work_function_eV": {"rev-vdW-DF2": -0.37, "r²SCAN+rVV10": -0.35, "optB88-vdW": -0.36, "BEEF-vdW": -0.33}, "tilt_of_each_tail_degrees": [61, 48], "thickness_Å": 7.7, "gauche_bonds_within_the_cell's_tails": 1, "each_molecule's_bonds_to_the_face_Å": ["Si–O 1.69", "Si–O 1.69"], "packings_relaxed_with_the_potential": 80, "DFT's_other_packings_above_it_eV_per_molecule": [0.05, 0.08]}], "structure_of_one_layer": {"molecules_per_nm²": 2.53, "cell_Å": [[-10.179, 5.184, 0.0], [-5.089, -5.184, 0.0], [0.0, 0.0, 48.0]], "atoms_Å": ["O -6.35 1.32 1.47 held", "H -6.89 1.96 1.00 held", "O -10.93 -1.30 1.77 held", "O -14.08 0.79 2.10 held", "H -14.70 0.19 1.64 held", "Hf -12.27 -0.22 2.69 held", "Hf -5.11 2.41 2.92 held", "O -3.36 -1.75 3.22 held", "O -11.68 1.22 4.03 held", "O -11.23 3.89 4.31", "O -4.28 -3.53 4.85", "Hf -7.71 2.77 5.21", "Hf -10.57 0.21 5.66", "O -8.88 -0.93 5.95", "O -7.05 1.33 6.61", "O -1.46 -1.35 6.87", "O -4.74 -4.31 7.55", "Hf -3.03 -0.24 7.82", "Hf -5.89 2.40 8.29", "O -4.19 -1.74 8.56", "O -12.55 1.27 9.18", "O -12.09 -1.24 9.47", "O -5.21 1.81 10.29", "Hf -8.50 2.75 10.55", "Hf -1.37 0.24 10.81", "O -9.67 -0.75 11.40", "H -9.01 -0.04 11.71", "O -7.86 1.23 11.73", "O -12.37 -1.34 12.03", "O -6.35 -3.86 1.47 held", "H -6.89 -3.22 1.00 held", "O -5.84 -1.30 1.77 held", "O -8.99 0.79 2.10 held", "H -9.61 0.19 1.64 held", "Hf -7.19 -0.22 2.69 held", "Hf -5.11 -2.78 2.92 held", "O -8.45 3.44 3.22 held", "O -6.59 1.22 4.03 held", "O -11.23 -1.30 4.31", "O -9.37 1.64 4.84", "Hf -7.71 -2.41 5.20", "Hf -5.48 0.22 5.66", "O -3.78 -0.90 5.93", "O -7.05 -3.86 6.60", "O -11.64 -1.35 6.89", "O -9.82 0.89 7.54", "Hf -13.21 -0.24 7.83", "Hf -5.90 -2.79 8.28", "O -9.29 3.46 8.61", "O -7.47 1.28 9.19", "O -7.00 -1.23 9.45", "O -5.20 -3.41 10.28", "Hf -8.52 -2.39 10.58", "Hf -11.52 0.20 10.81", "O -4.53 -0.72 11.15", "H -3.92 -0.01 11.55", "O -2.85 1.24 11.70", "O -7.08 -1.42 12.02", "O -11.44 1.32 1.47 held", "H -11.98 1.96 1.00 held", "O -10.93 3.89 1.77 held", "O -3.90 0.79 2.10 held", "H -4.53 0.19 1.64 held", "Hf -2.10 -0.22 2.69 held", "Hf -10.20 2.41 2.92 held", "O -8.45 -1.75 3.22 held", "O -6.59 -3.96 4.03 held", "O -6.14 -1.29 4.31", "O -4.28 1.65 4.84", "Hf -2.62 -2.41 5.20", "Hf -5.48 -4.97 5.66", "O -8.87 4.27 5.94", "O -12.14 1.32 6.60", "O -6.55 -1.35 6.88", "O -4.73 0.89 7.56", "Hf -8.12 -0.23 7.83", "Hf -10.98 2.40 8.28", "O -9.31 -1.67 8.65", "O -7.48 -3.89 9.18", "O -1.90 -1.22 9.44", "O -10.28 1.76 10.29", "Hf -3.41 -2.42 10.51", "Hf -6.42 0.21 10.80", "O -9.70 4.43 11.25", "H -14.15 -0.07 11.60", "O -12.90 1.28 11.71", "O -2.16 -1.35 12.00", "H -11.76 3.19 12.44", "Si -7.42 3.71 13.70", "C -6.34 2.30 14.28", "C -9.21 3.36 14.19", "C -6.82 5.30 14.52", "C -7.18 5.33 16.02", "C -6.44 6.40 16.84", "C -4.96 6.11 17.02", "C -4.24 7.11 17.94", "C -2.73 6.85 18.03", "C -2.00 7.83 18.94", "C -0.48 7.62 18.94", "H -6.88 1.35 14.27", "H -5.48 2.21 13.60", "H -5.94 2.47 15.30", "H -9.58 2.45 13.68", "H -9.25 3.16 15.27", "H -9.89 4.19 13.96", "H -7.25 6.18 14.02", "H -5.72 5.35 14.39", "H -8.27 5.49 16.11", "H -6.98 4.35 16.49", "H -6.92 6.49 17.83", "H -6.57 7.39 16.35", "H -4.84 5.09 17.44", "H -4.45 6.10 16.04", "H -4.41 8.14 17.57", "H -4.69 7.07 18.95", "H -2.55 5.82 18.37", "H -2.30 6.91 17.01", "H -2.23 8.87 18.63", "H -2.39 7.73 19.97", "H 0.04 8.34 19.59", "H -0.23 6.61 19.29", "H -0.07 7.73 17.92", "Si -6.55 -1.86 13.57", "C -5.91 -3.63 13.72", "C -7.96 -1.56 14.76", "C -5.02 -0.87 14.08", "C -4.74 -0.85 15.59", "C -3.34 -0.29 15.87", "C -2.90 -0.32 17.33", "C -1.50 0.25 17.52", "C -0.96 0.17 18.94", "C 0.46 0.73 19.07", "C 1.04 0.61 20.47", "H -6.68 -4.40 13.71", "H -5.14 -3.82 12.94", "H -5.36 -3.71 14.68", "H -8.32 -0.52 14.67", "H -8.81 -2.22 14.54", "H -7.66 -1.73 15.80", "H -5.02 0.17 13.71", "H -4.16 -1.35 13.58", "H -5.50 -0.25 16.12", "H -4.81 -1.88 16.01", "H -3.29 0.75 15.49", "H -2.61 -0.86 15.27", "H -3.62 0.25 17.95", "H -2.93 -1.36 17.71", "H -0.80 -0.28 16.84", "H -1.49 1.31 17.18", "H -1.63 0.72 19.63", "H -0.96 -0.88 19.27", "H 1.12 0.20 18.35", "H 0.46 1.79 18.75", "H 2.07 1.01 20.53", "H 0.43 1.15 21.21", "H 1.09 -0.45 20.79"]}, "run_times": ["rev-vdW-DF2 relaxation of a molecule in VASP, with the learned potential PET-MAD-S choosing the steps, 4 runs (43 atoms): 405 to 724 s each on 32 vCPUs (AMD EPYC).", "single points of a molecule in VASP, in rev-vdW-DF2, optB88-vdW, BEEF-vdW (43 atoms): 552 s on 32 vCPUs (AMD EPYC).", "single points of a molecule in VASP, in r²SCAN+rVV10 (43 atoms): 571 s on 32 vCPUs (AMD EPYC).", "rev-vdW-DF2 relaxation of a molecule in VASP, with the learned potential PET-MAD-S choosing the steps (10 atoms): 458 s on 8 vCPUs (AMD EPYC).", "single points of a molecule in VASP, in rev-vdW-DF2, optB88-vdW, BEEF-vdW (10 atoms): 708 s on 8 vCPUs (AMD EPYC).", "single points of a molecule in VASP, in r²SCAN+rVV10 (10 atoms): 599 s on 8 vCPUs (AMD EPYC).", "search over packings with the learned potential PET-MAD-S and D3 (156 atoms): 805 s on 32 vCPUs (Intel Xeon).", "rev-vdW-DF2 relaxation in VASP, with the learned potential PET-MAD-S choosing the steps, 5 runs (90 to 156 atoms): 902 to 1,901 s each on 32 vCPUs (AMD EPYC, Intel Xeon).", "single points in VASP, in rev-vdW-DF2, optB88-vdW, BEEF-vdW, 2 runs (90 to 156 atoms): 1,264 to 1,276 s each on 32 vCPUs (AMD EPYC).", "single points in VASP, in r²SCAN+rVV10, 2 runs (90 to 156 atoms): 1,902 to 2,880 s each on 32 vCPUs (AMD EPYC).", "single points in VASP, in rev-vdW-DF2, with spin (156 atoms): 1,318 s on 32 vCPUs (Intel Xeon)."]}